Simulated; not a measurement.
{"formula": "ZrMnC", "space_group": "P-62m", "property": "magnetic ordering temperature, exchange couplings and magnons", "method": {"name": "r²SCAN linear response, with a classical Monte Carlo", "program": "The DFT code and UppASD 6.0.2"}, "notes": ["The spins are turned slightly, with all the electrons free to relax, and the energy is mapped on E = −Σ J e·e over pairs of unit vectors, so a positive J favours parallel spins.", "The model leaves out anisotropy, which can hold a collinear order against a small gain.", "The Curie–Weiss temperature is much rougher than an ordering temperature, and can have the wrong sign where couplings compete.", "A coupling's neighbours are the number of such pairs that an atom of its first site has, on average.", "The remaining notes are on the crystal's structure and ground state.", "r²SCAN can give a metal moments that are too large, or that the real one lacks, and can choose the wrong order."], "caution": "Some of these results are doubtful; see the notes after them.", "values": {"curie_temperature_K": null, "mean_field_temperature_K": null, "curie_weiss_temperature_K": 600, "model_keeps_the_order": false, "magnon_bandwidth_meV": null, "mean_spins_with_what_they_induce_μB": {"Mn": 2.57}, "chief_couplings": [{"pair": "Mn–Mn", "distance_Å": 2.58, "neighbours": 2, "J_meV": -33.1}, {"pair": "Mn–Mn", "distance_Å": 3.32, "neighbours": 2, "J_meV": 99.6}, {"pair": "Mn–Mn", "distance_Å": 4.17, "neighbours": 4, "J_meV": 5.1}, {"pair": "Mn–Mn", "distance_Å": 4.2, "neighbours": 4, "J_meV": -17.5}, {"pair": "Mn–Mn", "distance_Å": 5.33, "neighbours": 8, "J_meV": 10.3}, {"pair": "Mn–Mn", "distance_Å": 6.2, "neighbours": 2, "J_meV": -11.8}, {"pair": "Mn–Mn", "distance_Å": 6.2, "neighbours": 4, "J_meV": 1.1}, {"pair": "Mn–Mn", "distance_Å": 6.63, "neighbours": 2, "J_meV": -5.1}]}, "structure": {"cell": {"a": 6.2, "c": 3.317}, "sites": [["Zr", "3f", 0.4095, 0, 0], ["Mn", "3g", 0.7597, 0, 0.5], ["C", "1a", 0, 0, 0], ["C", "2d", "1/3", "2/3", 0.5]], "relaxed_in": "r²SCAN", "starting_structure": "a guess, made by putting other elements into a known structure and scaling its cell"}, "ground_state": {"method": "r²SCAN", "program": "dft", "energy_above_hull_meV_per_atom": 427, "magnetic_order": "ferromagnetic"}, "notes_on_the_results": {"notes": ["In this calculation it is a metal. The moment on Zr (0.31 μB) counts as induced, and not as a spin. Induced moments are by Hirshfeld's partitioning.", "All of one atom's couplings add up to: Mn +155 meV. The model fades them out between 12 and 24 Å, and each sum is of the faded ones, though the chief couplings are given whole.", "Cooled in UppASD, the model ends in a spiral or canted state, 95 meV per spin below this order. That gain is 55.1% of the cooled state's energy. In that state the Mn–Mn pairs at 2.58 Å that are parallel in this order have a mean cosine of −0.50, and the Mn–Mn pairs at 4.20 Å that are parallel in this order have a mean cosine of −0.50.", "In a classical Monte Carlo (UppASD) the cooled state orders at 824 K, against 1340 K in mean field. Since that state isn't the collinear order that was calculated, neither of its temperatures is given as a value. Couplings from small turns may not hold so far from the calculated order, so they suggest only that turning some spins would lower it.", "The response is on a k-mesh of 960 points, with a smearing of 0.1 eV.", "A metal's distant couplings converge slowly. In our test on 142 metals of up to 16 atoms, by the force theorem, a k-mesh 1.5 times as fine, with the couplings faded out by 36 Å, changed the mean-field temperature by a median 1%. It changed those stiffnesses and magnon speeds that we would give as values by a median 3%, and one in ten by over 14%, and it reversed the order's stability against small turns in 9 of the metals."]}, "run_times": {"this_property": ["r²SCAN single point (9 atoms, 200 k-points, spin-polarised, light settings): 10 s on 4 vCPUs (AMD EPYC).", "r²SCAN single point with exchange couplings (9 atoms, 960 k-points, spin-polarised): 13 min on 8 vCPUs (Intel Xeon).", "UppASD, classical Heisenberg Monte Carlo temperature scan with the model's ground state (3 spins and 2,346 couplings per cell, supercells of some thousands of spins): 6.8 min on 4 vCPUs (AMD EPYC).", "Together these used 2.1 vCPU-hours."]}}